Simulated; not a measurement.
{"film": "amorphous InGaZnO₄ of low density (5.53 g/cm³)", "defect": "an added O₂ molecule", "series": "O₂ molecules in amorphous InGaZnO₄ of low density (5.53 g/cm³), from site to site", "method": "Plane-wave PAW DFT in our DFT code, at the one k-point (¼, ¼, ¼) and at the film's own fixed lattice. r²SCAN found the structures, with the middle of a smooth cutoff at 330 eV in the searches and then at 540 eV. HSE06, DD-PBE0 and HISS are single points at those structures, at 510 eV. DD-PBE0 has 1/ε∞ = 0.292 of exact exchange, by the film's calculated ε∞, and HISS is a double range-separated hybrid. An even number of electrons was relaxed without spin, and then tested for a lower magnetic state in r²SCAN, but not in the hybrids. \"HSE06, relaxed\" is no single point, but has each structure converged again in HSE06. At each charge DFT relaxed starting structures about the site. Where a first round of those gave a form of the wanted sort, with an even number of electrons, a learned potential proposed more. The lowest form of that sort was taken, which needn't be the lowest in the cell. Where hops were searched, it then settled, step by step, into any lower minimum that it reaches with its charge kept, either over less than 0.2 eV or, if that minimum is no hop away, by a way no higher than its lowest hop. The film wasn't annealed about it. The two added O stay bonded: as a molecule at 0, a superoxide at −1 and a peroxide at −2. Unlike other even forms, the molecule was relaxed with spin, as a triplet, and has to keep at least 1.4 of its spin of 2 on its own atoms. Two separate added O may lie lower, and so may the charge −4, as two oxide ions. The first starts lay within about 3.5 Å of the chosen O, and were followed wherever they relaxed to. No dispersion correction was added, which would lower a molecule's energy in the film. Its turning and rattling are treated as harmonic vibrations, which is crude in a wide void. A hop moves the defect by over 1.5 Å, or changes which anions are bonded to each other. It keeps its charge all the way, and in r²SCAN has a barrier back of at least 0.15 eV. Ways on which the charge leaves for a band weren't aimed at, and don't count. A hop may only cross the void that it's in, and leaving that can take several times as much, so the lowest doesn't show how mobile it is. It starts beside its cell's widest void, so the barriers to leaving that are probably higher than those between narrower places. Only the triplet's moves to other voids were aimed at, and at most sites only to those in which the molecule has at least 1.6 of its spin. That shuts out narrow voids, and any where it shares its spin with the film's O. A way counts if it keeps 1.4 at every minimum, though it may have less at a saddle. Splitting, or bonding to the film's O as a singlet, may be easier. A hop's barrier is r²SCAN's highest saddle over the start, with no zero-point energy or correction for images. Where it has several, those within 0.1 eV of that one were tested too, and some lower ones, as where its prefactor is large. Its rate adds the waiting time over any of them that lengthens the wait by a quarter or more in some method. An untested one may still be the slowest. A rate is along that one way, and counts no time in any minimum but the start. A hop's end may fall further. A single hop may be undone, so these aren't the activation energies of diffusion. Climbing-image nudged elastic bands (NEBs) ran towards the likeliest neighbouring minima. A saddle was sought at each hump, and any that converged was relaxed down both sides, until saddles, or NEBs with no hump, joined the two ends, or a few rounds had run. The lowest hops found are given, with each sort of end in turn. Rates are from harmonic transition-state theory with quantum modes and no thermal expansion, times Skodje and Truhlar's tunnelling factor for a parabolic barrier. A prefactor is one saddle's rate divided by exp(−barrier/kT), so it includes the zero-point energy, which the barrier leaves out. Every method's rate has r²SCAN's prefactor, in which any other mode within 15 cm⁻¹ of zero counts as 15. The modes are the whole cell's, at the lower cutoff. Structures and charges are r²SCAN's. A way that was still unjoined after a few rounds of NEBs was dropped, unless those put it under every joined hop, in which case more were run. In, Ga and Zn count as bonded to O, F or N within 2.65, 2.35 and 2.5 Å, and to Cl within 0.35 more. Two anions are bonded within 2.1 Å, or 2.3 with Cl. A metal's count of O leaves out an added O₂. Its bond to O is broken or made if it passes that length by 0.15 Å on both sides.", "film's_making": "The film is modelled by 8 cubic, periodic and stoichiometric cells of 168 atoms, with no surface and no hydrogen of their own. A learned potential cooled each from a melt, at 10 K/ps from 1,900 to 700 K, in a swollen box that it then released, which left it less dense, with wider voids. r²SCAN relaxed the cells to zero pressure, though a cube keeps a shear stress of about 1 GPa, and aged them: it put a vacancy (neutral, and +2) or a proton at each O, or a hydride beside each metal atom, relaxed, undid that and relaxed again, and kept any form that was over 0.04 eV lower with no O–O or metal–metal bond. A wider search can still find lower ones. A sputtered or ALD film isn't made so, and its structure may differ.", "known_errors": "At 14 sites of seven such defects in two compositions, r²SCAN's search was repeated with about twice the starts and paths. Two, of F and Cl in an O's place, found lower starts and hadn't ended. Of the others' 14 lowest barriers, eight stayed within 0.05 eV, and six fell, by 3 to 23%, so a lower hop is often missed. Converged again in cells four times as large, in r²SCAN at the lower cutoff, 13 barriers moved by 0.06 eV (root mean square; 4% of their mean), and one of them by about 20%. Another, which moves 26 atoms, didn't converge there. At the same structures, 94 r²SCAN barriers, none of them O₂'s, differed in VASP by 0.05 eV (root mean square; 4% of their mean), and the oxide ion's by 9%. Against the RPA at the same structures, 131 barriers of F, Cl, N₂ and the oxide ion differed by 8% in r²SCAN, 4% in HSE06, 5% in DD-PBE0 and 14% in HISS (root mean squares, over their mean of 1.3 eV). These defects' prefactors weren't tested, and nor was the harmonic approximation.", "lab_check": "We know of no measured barrier or rate that is surely this defect's, so these values are unchecked.", "cell": {"atoms": "In24 Ga24 Zn24 O96", "side_Å": 13.19, "film's_density_g/cm³": 5.53}, "site": "cell 8, site 126, an O that was chosen beside its cell's widest void", "charges": [{"charge": "0", "start": {"it_is": "a triplet O₂ molecule", "bonds": ["O–O at 1.217 Å"], "its_anions": [{"atom": "O", "its_metals_(and_how_many_O_each_has)": "none", "Bader_charge_e": 0.02, "spin": 0.98}, {"atom": "O", "its_metals_(and_how_many_O_each_has)": "Zn at 2.30 Å (4 O)", "Bader_charge_e": -0.13, "spin": 0.82}]}, "other_charges'_lowest_forms,_with_electrons_at_the_conduction_edge": {"−1": {"away_Å": 0.5, "over_this_start,_with_that_move_but_no_barrier_eV": {"r²SCAN": -0.45, "HSE06": -0.77, "DD-PBE0": -1.25, "HISS": -1.26}}, "−2": {"away_Å": 6.0, "over_this_start,_with_that_move_but_no_barrier_eV": {"r²SCAN": -0.52, "HSE06": -0.91, "DD-PBE0": -1.84, "HISS": -1.75, "HSE06, relaxed": -0.98}}}, "search": "12 relaxations at neighbouring places, 12 NEBs and 10 saddles, some of which may be the same", "hops": [{"hop": "O₂ moves to another place", "its_move_Å": 3.81, "saddles_on_the_way": 2, "film's_change": {"furthest_move": "O by 4.08 Å", "move_over_0.5_Å": "2 O"}, "saddle": {"its_unstable_mode_moves_most": "O", "bonds": ["O–O at 1.211 Å"], "its_anions": [{"atom": "O", "its_metals_(and_how_many_O_each_has)": "none", "Bader_charge_e": -0.09, "spin": 0.88}, {"atom": "O", "its_metals_(and_how_many_O_each_has)": "none", "Bader_charge_e": -0.04, "spin": 0.94}], "atoms_within_3.5_Å_of_the_moving_O_xyz": "O 0.00 0.00 0.00; O -0.57 -1.04 0.25; Zn 2.22 0.27 1.37; O -1.41 1.06 -1.95; O 0.83 -1.64 -1.88; O 0.63 0.64 2.52; O -2.17 0.52 1.59; Zn -0.15 -0.27 -2.79; O 1.67 -1.66 1.63; In -2.70 1.28 -0.32; Ga 0.50 -1.12 2.96; In -0.93 2.06 2.29; In 2.05 -2.61 -0.39", "imaginary_wavenumber_cm⁻¹": 89}, "end": {"it_is": "a triplet O₂ molecule", "bonds": ["O–O at 1.220 Å"], "its_anions": [{"atom": "O", "its_metals_(and_how_many_O_each_has)": "none", "Bader_charge_e": -0.01, "spin": 0.97}, {"atom": "O", "its_metals_(and_how_many_O_each_has)": "none", "Bader_charge_e": -0.18, "spin": 0.77}]}, "end_over_the_start_eV": {"r²SCAN": 0.33, "HSE06": 0.38, "DD-PBE0": 0.38, "HISS": 0.38, "HSE06, relaxed": 0.38}, "barrier_eV": {"r²SCAN": 0.58, "HSE06": 0.57, "DD-PBE0": 0.56, "HISS": 0.53, "HSE06, relaxed": 0.57}, "barrier's_range_across_methods": {"eV": 0.04, "percent_of_their_mean": 8}, "zero-point_change_eV": 0.02, "rates": {"100 °C": {"prefactor_THz": 2.8, "log10_of_the_rate_per_second": {"r²SCAN": 4.7, "HSE06": 4.8, "DD-PBE0": 4.9, "HISS": 5.3, "HSE06, relaxed": 4.7}, "range_in_decades": 0.6}, "250 °C": {"prefactor_THz": 3.1, "log10_of_the_rate_per_second": {"r²SCAN": 7.0, "HSE06": 7.0, "DD-PBE0": 7.1, "HISS": 7.4, "HSE06, relaxed": 7.0}, "range_in_decades": 0.4}, "400 °C": {"prefactor_THz": 3.2, "log10_of_the_rate_per_second": {"r²SCAN": 8.2, "HSE06": 8.3, "DD-PBE0": 8.3, "HISS": 8.5, "HSE06, relaxed": 8.2}, "range_in_decades": 0.3}}}], "barriers_of_the_other_hops_that_were_found,_in_r²SCAN_at_the_lower_cutoff_eV": [2.84], "notes": ["In r²SCAN, HSE06, DD-PBE0, HISS and relaxed HSE06, another charge's lowest form lies under the top of every hop that was found, so it may sooner change its charge in a film that has free electrons. Doing so in place may take more."]}], "note_on_the_runs": "A run of rough relaxations has up to four, with the time of all and the steps of the longest.", "run_times": ["rough r²SCAN relaxations of a search, in our DFT code, 3 runs (170 atoms): 650 to 1,690 s each on 8 vCPUs (AMD EPYC, Intel Xeon).", "rough r²SCAN bands, with their saddles and descents, in our DFT code, 12 runs (170 atoms): 315 to 12,488 s each on 8 vCPUs (AMD EPYC, AMD EPYC 9755, Intel Xeon).", "r²SCAN saddle search and single point, in our DFT code (170 atoms): 591 s on 16 vCPUs (AMD EPYC).", "single points in HSE06, DD-PBE0, HISS, with the search for lower states, in our DFT code, 2 runs (170 atoms): 197 to 223 s each on one H100.", "HSE06 saddle search and single point, in our DFT code (170 atoms): 109 s on one H100.", "r²SCAN relaxation and single point, in our DFT code (170 atoms): 460 s on 16 vCPUs (AMD EPYC).", "HSE06 relaxation and single point, in our DFT code (170 atoms): 76 s on one H100.", "the whole cell's rough r²SCAN force constants, by finite differences, in our DFT code, 2 runs (170 atoms): 317 to 319 s each on one H100."]}